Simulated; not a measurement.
{"material": "P6₃/m Nb₃Se₄(11-20) on C2/m ZnV₂O₆(10-1)", "family": "metals on semiconductors and insulators", "design": {"substrate": "ZnV2O6", "film": "Nb3Se4", "fit": 1}, "method": "One abrupt interface between two stoichiometric slabs in vacuum, at 0 K, with the film strained to the substrate. Each crystal was relaxed beforehand in r²SCAN+rVV10 in VASP. The learned potential PET-MAD ranked its faces and endings, and with D3 chose the arrangement, and but for a ferromagnet set the film's thinning and inner displacements and each slab's far face, which DFT holds as they are. r²SCAN+rVV10 in our DFT code (PAW, 480 eV, dipole correction) relaxed up to 6 Å on each side of the interface, and the same atoms of each slab alone, for up to three pairs of endings. The values are those of the pair with the highest work of separation less what its two cuts cost in the potential. Band edges are those of the unstrained bulk crystals in HSE06, plus any spin–orbit shift from r²SCAN in VASP, lined up by the atoms' potentials in each slab's middle, and followed to the interface along any field there.", "check_against_measurements": {"summary": "The barriers were compared with published measurements on 249 pairs, whatever face was measured and with a pair's two barriers related by its measured gap, and were 0.45 eV off for electrons and 0.53 for holes (root mean square), with the largest misses on wide gaps. Their differences between two substrates under one metal beat predicting none, though for electrons only narrowly without the gaps of over 5 eV, but those between two metals on one substrate didn't: they were 0.44 eV off against 0.38, though 70% of those measured at 0.2 eV or more had the right sign. The works were compared with those of 62 pairs, mostly from liquid drops on ceramics or glass and then raised by 28% (the median by which the solid metals' calculated surface energies exceed their liquids' measured surface tensions), and were 0.76 J/m² too high on average, most of all on nitrides, SiC and diamond, and their differences were worse than predicting none (1.04 against 0.54 J/m²). The dipole is unchecked. Where two metals' barriers were calculated to differ by 0.65 eV or more, the measured difference was typically a third of that, so a ranking of metals is the calculation's, and may not hold in real contacts. The 25 electron barriers that were calculated at 0.6 eV or less, with 1.5 eV or more for holes, were 0.5 eV too low on average. About a fifth of the library was added after this comparison: most of its magnets, ordered alloys and semimetals, every crystal of over 24 atoms, and those with Pr, Nd or a noble gas. Eleven electron barriers with those metals, seven of them Cr's, were then 0.77 eV off, or 0.43 without Cr on BN, which was 2.2 eV too low. Three more were stopped unfinished.", "properties": {"electron barrier": {"bar": "missed, with an error in a change of substrate of 0.63 eV, against a bar of 0.40 and 1.31 for predicting no change", "least_change_taken_as_resolved": "0.65 eV"}, "hole barrier": {"bar": "missed, with an error in a change of substrate of 0.80 eV, against a bar of 0.40 and 1.71 for predicting no change", "least_change_taken_as_resolved": "0.8 eV"}}, "failed": {"a barrier's change between two metals on one substrate": "an error of 0.44 eV, against a bar of 0.40 and 0.38 for predicting no change", "work of separation": "an error in a change of 1.04 J/m², against a bar of 0.45 and 0.54 for predicting no change"}}, "known_limit": "Against measurements of liquid metals on crystals with a gap, this method's works of separation did worse than predicting no change. They are those of ideal, clean faces, and can be many times the measured ones, above all on diamond, SiC and nitrides. Our DFT code often warns that a k-mesh, which is shifted off Γ, lacks the crystal's symmetry. For 107 bulk crystals with that warning, the HSE06 gaps were within 0.1 eV of VASP's. Its effect on the slabs is untested.", "warnings": ["Nothing tests whether the two crystals would react, or whether this interface could be grown. Other faces, endings or oxygen contents can give very different values."], "substrate": {"formula": "ZnV2O6", "space_group": "C2/m", "lattice_lengths_A": [9.21, 3.495, 6.505], "face": "(10-1)", "cells_in_the_ending": 1, "outer_planes_before_relaxing": "O, O at 0.4 Å, VO at 0.9 Å, ZnV at 1.3 Å", "hse06_gap_eV": 3.58, "spin_orbit_coupling_included": true, "bare_ionisation_energy_eV": 8.56, "bare_electron_affinity_eV": 4.97}, "film": {"formula": "Nb3Se4", "space_group": "P6_3/m", "lattice_lengths_A": [10.063, 10.063, 3.47], "face": "(11-20)", "cells_in_the_ending": 1, "outer_planes_before_relaxing": "Se, Nb at 0.7 Å, NbSe at 1.2 Å, NbSe₂ at 2.0 Å", "bare_work_function_eV": 4.67}, "fit": "1 cell of Nb₃Se₄(11-20) on 2 of ZnV₂O₆(10-1), with [0001] along [010], in 62.8 Å² and 150 atoms; the film is strained by +3.0% and +0.8% in the plane and −0.9% along its normal", "values": {"electron_barrier_eV": 0.54, "hole_barrier_eV": 3.04, "work_of_separation_J_per_m2": 0.95, "shortest_distance_across_A": 2.02, "interface_dipole_eV": -0.84}, "standard_errors": {}, "definitions": {"electron_barrier_eV": "The substrate's conduction edge less the Fermi level.", "hole_barrier_eV": "The Fermi level less the substrate's valence edge.", "work_of_separation_J_per_m2": "The energy to part the interface into two relaxed slabs, with the film still strained.", "shortest_distance_across_A": "The shortest distance between an atom of the substrate and one of the film.", "interface_dipole_eV": "How far joining raises the film's levels against the substrate's, from where a common vacuum level puts them."}, "search": ["the learned potential PET-MAD, with D3's dispersion, relaxed 32 placings, and has a work of separation of 1.06 J/m² for this one", "ZnV₂O₆ ends, before relaxing and in one cell of its face, in O, O at 0.4 Å, VO at 0.9 Å, ZnV at 1.3 Å", "Nb₃Se₄ ends, before relaxing and in one cell of its face, in Se, Nb at 0.7 Å, NbSe at 1.2 Å, NbSe₂ at 2.0 Å"], "other_endings": [], "bonding": "shortest distance across 2.02 Å (Nb–O, the film's atom first); contacts within 1.17 times their covalent radii and 0.7 Å of both atoms' shortest: Nb–O 4.8 per nm² at 2.02–2.10 Å, Se–Zn 3.2 per nm² at 2.41–2.57 Å, Nb–V 1.6 per nm² at 3.60 Å", "structure": {"cell_A": [[3.495, 0.0, 0.0], [0.0, 17.953, 0.0], [0.0, 0.0, 48.0]], "symbols": "O O O V Zn V O O O O O O V Zn V O O O O O O V Zn V O O O O O O V Zn V O O O O O O V Zn V O O O O O O V Zn V O O O O O O V Zn V O O O O O O V Zn V O O O O O O V Zn V O O O O O O V Zn V O O O O O O V Zn V O O O O O O V Zn V O O O Se Nb Se Nb Se Se Nb Nb Se Se Nb Se Nb Se Se Nb Se Nb Se Se Nb Nb Se Se Nb Se Nb Se Se Nb Se Nb Se Se Nb Nb Se Se Nb Se Nb Se", "substrate_atoms": 108, "positions_from_the_learned_potential_A": [[1.78, 5.87, 7.4], [3.49, 3.95, 7.54], [1.8, 8.54, 7.93], [1.63, 3.99, 8.08], [3.49, 1.22, 8.45], [1.78, 7.05, 8.61], [1.76, 2.17, 8.19], [0.02, 6.85, 9.2], [1.65, 4.51, 9.63], [0.01, 0.5, 10.28], [1.76, 7.35, 10.69], [3.48, 2.96, 11.21], [0.0, 7.14, 11.24], [1.75, 4.26, 11.52], [3.49, 1.38, 11.71], [3.49, 5.58, 11.78], [1.75, 1.2, 12.26], [3.5, 8.1, 12.64], [1.75, 3.81, 13.39], [3.5, 1.74, 13.77], [1.75, 6.36, 14.25], [1.75, 1.59, 14.33], [3.5, 7.67, 14.56], [1.75, 4.78, 14.79], [1.75, 0.0, 14.86], [3.5, 4.62, 15.34], [1.75, 2.55, 15.72], [0.0, 7.24, 16.47], [1.75, 5.17, 16.85], [0.0, 0.81, 17.33], [0.0, 5.01, 17.4], [1.75, 2.12, 17.63], [3.5, 8.2, 17.86], [3.5, 3.43, 17.94], [1.75, 8.05, 18.41], [3.5, 5.98, 18.79], [1.75, 1.69, 19.54], [3.49, 8.6, 19.93], [1.75, 4.21, 20.4], [1.75, 8.41, 20.44], [3.47, 5.5, 20.61], [1.75, 2.63, 20.93], [1.76, 6.86, 21.03], [0.0, 2.42, 21.49], [1.75, 0.27, 21.95], [0.06, 5.03, 22.47], [1.75, 2.94, 23.0], [3.47, 7.5, 23.6], [3.49, 2.8, 23.53], [1.74, 17.92, 23.91], [0.08, 5.75, 23.94], [0.0, 1.25, 24.17], [1.74, 5.83, 24.48], [3.47, 3.91, 24.8], [1.78, 14.84, 7.4], [3.49, 12.92, 7.54], [1.8, 17.51, 7.93], [1.63, 12.97, 8.08], [3.49, 10.2, 8.45], [1.78, 16.02, 8.61], [1.76, 11.15, 8.19], [0.02, 15.82, 9.2], [1.65, 13.49, 9.63], [0.01, 9.47, 10.28], [1.76, 16.32, 10.69], [3.48, 11.93, 11.21], [0.0, 16.12, 11.24], [1.75, 13.24, 11.52], [3.49, 10.35, 11.71], [3.49, 14.55, 11.78], [1.75, 10.17, 12.26], [3.5, 17.07, 12.64], [1.75, 12.79, 13.39], [3.5, 10.72, 13.77], [1.75, 15.34, 14.25], [1.75, 10.56, 14.33], [3.5, 16.65, 14.56], [1.75, 13.75, 14.79], [1.75, 8.98, 14.86], [3.5, 13.6, 15.34], [1.75, 11.53, 15.72], [0.0, 16.22, 16.47], [1.75, 14.14, 16.85], [0.0, 9.79, 17.33], [0.0, 13.99, 17.4], [1.75, 11.1, 17.63], [3.5, 17.18, 17.86], [3.5, 12.41, 17.94], [1.75, 17.03, 18.41], [3.5, 14.95, 18.79], [1.75, 10.67, 19.54], [3.49, 17.53, 19.99], [1.74, 13.21, 20.44], [1.74, 17.34, 20.52], [3.49, 14.57, 20.75], [1.74, 11.62, 20.92], [1.75, 15.74, 21.04], [3.49, 11.47, 21.5], [1.74, 9.42, 21.83], [3.49, 14.17, 22.92], [1.74, 12.18, 22.98], [3.48, 16.58, 24.05], [3.49, 12.08, 23.4], [1.73, 8.46, 23.49], [3.48, 14.94, 24.45], [3.49, 10.55, 24.2], [1.73, 14.89, 25.26], [3.48, 12.81, 25.1], [3.49, 5.63, 40.6], [1.74, 4.07, 39.42], [3.48, 15.27, 39.42], [1.74, 7.17, 39.0], [3.49, 2.15, 39.33], [3.48, 9.06, 38.65], [3.49, 17.56, 38.34], [1.74, 15.46, 37.53], [1.74, 5.28, 37.22], [1.73, 12.43, 37.4], [3.48, 7.21, 36.79], [1.74, 17.88, 36.52], [3.48, 10.95, 36.17], [3.48, 14.86, 35.5], [1.74, 8.91, 35.54], [1.74, 12.79, 34.81], [3.48, 6.01, 34.39], [1.73, 16.48, 34.13], [3.48, 11.32, 33.59], [3.48, 0.34, 33.49], [3.48, 8.43, 33.47], [1.74, 6.36, 32.52], [1.73, 14.45, 32.5], [1.74, 3.48, 32.41], [3.48, 16.26, 31.87], [1.73, 8.79, 31.6], [3.48, 1.99, 31.16], [3.48, 5.87, 30.52], [1.74, 17.88, 30.44], [1.73, 3.84, 29.84], [3.49, 14.97, 29.24], [1.73, 7.58, 29.28], [3.48, 2.39, 28.59], [3.48, 9.46, 28.75], [3.49, 17.38, 28.35], [1.74, 15.27, 27.34], [1.73, 5.61, 27.54], [1.74, 12.39, 27.58], [3.48, 7.5, 27.14], [1.74, 17.78, 26.54], [3.49, 11.14, 26.14], [1.73, 9.07, 25.85]], "relaxed_positions_A": [[1.78, 5.87, 7.4], [3.49, 3.95, 7.54], [1.8, 8.54, 7.93], [1.63, 3.99, 8.08], [3.49, 1.22, 8.45], [1.78, 7.05, 8.61], [1.76, 2.17, 8.19], [0.02, 6.85, 9.2], [1.65, 4.51, 9.63], [0.01, 0.5, 10.28], [1.76, 7.35, 10.69], [3.48, 2.96, 11.21], [0.0, 7.14, 11.24], [1.75, 4.26, 11.52], [3.49, 1.38, 11.71], [3.49, 5.58, 11.78], [1.75, 1.2, 12.26], [3.5, 8.1, 12.64], [1.75, 3.81, 13.39], [3.5, 1.74, 13.77], [1.75, 6.36, 14.25], [1.75, 1.59, 14.33], [3.5, 7.67, 14.56], [1.75, 4.78, 14.79], [1.75, 0.0, 14.86], [3.5, 4.62, 15.34], [1.75, 2.55, 15.72], [0.0, 7.24, 16.47], [1.75, 5.17, 16.85], [0.0, 0.81, 17.33], [0.0, 5.01, 17.4], [1.75, 2.12, 17.63], [3.5, 8.2, 17.86], [3.5, 3.43, 17.94], [1.75, 8.05, 18.41], [3.5, 5.98, 18.79], [1.75, 1.69, 19.54], [3.5, 8.6, 19.91], [1.75, 4.23, 20.35], [1.75, 8.46, 20.45], [3.49, 5.57, 20.64], [1.75, 2.68, 20.91], [1.75, 6.88, 21.01], [0.0, 2.46, 21.46], [1.75, 0.29, 21.95], [0.01, 5.03, 22.45], [1.75, 2.97, 22.95], [3.5, 7.52, 23.56], [3.5, 2.83, 23.51], [1.75, 17.97, 23.93], [0.01, 5.76, 23.93], [0.0, 1.28, 24.15], [1.76, 5.88, 24.47], [3.5, 3.92, 24.79], [1.78, 14.84, 7.4], [3.49, 12.92, 7.54], [1.8, 17.51, 7.93], [1.63, 12.97, 8.08], [3.49, 10.2, 8.45], [1.78, 16.02, 8.61], [1.76, 11.15, 8.19], [0.02, 15.82, 9.2], [1.65, 13.49, 9.63], [0.01, 9.47, 10.28], [1.76, 16.32, 10.69], [3.48, 11.93, 11.21], [0.0, 16.12, 11.24], [1.75, 13.24, 11.52], [3.49, 10.35, 11.71], [3.49, 14.55, 11.78], [1.75, 10.17, 12.26], [3.5, 17.07, 12.64], [1.75, 12.79, 13.39], [3.5, 10.72, 13.77], [1.75, 15.34, 14.25], [1.75, 10.56, 14.33], [3.5, 16.65, 14.56], [1.75, 13.75, 14.79], [1.75, 8.98, 14.86], [3.5, 13.6, 15.34], [1.75, 11.53, 15.72], [0.0, 16.22, 16.47], [1.75, 14.14, 16.85], [0.0, 9.79, 17.33], [0.0, 13.99, 17.4], [1.75, 11.1, 17.63], [3.5, 17.18, 17.86], [3.5, 12.41, 17.94], [1.75, 17.03, 18.41], [3.5, 14.95, 18.79], [1.75, 10.67, 19.54], [3.49, 17.54, 19.97], [1.75, 13.22, 20.43], [1.75, 17.37, 20.53], [3.49, 14.54, 20.79], [1.75, 11.63, 20.93], [1.74, 15.77, 21.03], [3.5, 11.49, 21.49], [1.75, 9.43, 21.84], [3.48, 14.17, 22.85], [1.75, 12.2, 22.99], [3.49, 16.64, 23.96], [3.52, 12.18, 23.49], [1.76, 8.45, 23.51], [3.49, 15.02, 24.39], [3.45, 10.58, 24.2], [1.74, 15.0, 25.16], [3.5, 12.89, 25.11], [3.49, 5.65, 40.56], [1.75, 4.08, 39.39], [3.49, 15.29, 39.39], [1.74, 7.18, 38.97], [3.5, 2.17, 39.29], [3.49, 9.08, 38.62], [3.49, 17.57, 38.31], [1.74, 15.48, 37.49], [1.74, 5.29, 37.19], [1.74, 12.44, 37.36], [3.49, 7.23, 36.76], [1.74, 17.89, 36.49], [3.48, 10.97, 36.13], [3.49, 14.87, 35.46], [1.74, 8.93, 35.5], [1.74, 12.81, 34.78], [3.49, 6.03, 34.36], [1.74, 16.5, 34.1], [3.49, 11.33, 33.55], [3.48, 0.36, 33.46], [3.49, 8.45, 33.44], [1.74, 6.38, 32.49], [1.74, 14.47, 32.47], [1.74, 3.49, 32.38], [3.48, 16.28, 31.83], [1.74, 8.8, 31.57], [3.48, 2.01, 31.13], [3.48, 5.9, 30.49], [1.74, 17.91, 30.43], [1.74, 3.87, 29.8], [3.49, 15.04, 29.18], [1.74, 7.6, 29.24], [3.48, 2.41, 28.54], [3.48, 9.48, 28.71], [3.49, 17.46, 28.33], [1.74, 15.33, 27.24], [1.73, 5.62, 27.5], [1.74, 12.44, 27.55], [3.48, 7.5, 27.09], [1.74, 17.84, 26.49], [3.48, 11.15, 26.14], [1.73, 9.07, 25.84]], "largest_force_eV_per_A": 0.218}, "run_times": ["structure search with the learned potential PET-MAD and D3 (150 atoms): 372 s on 16 vCPUs (AMD EPYC).", "r²SCAN+rVV10 potentials and edges of a bulk crystal in our DFT code (9 atoms): 8 s on 16 vCPUs (AMD EPYC).", "HSE06 band edges of a bulk crystal in our DFT code (9 atoms): 9 s on 16 vCPUs (AMD EPYC).", "r²SCAN+rVV10 relaxation of a slab in our DFT code, 3 runs (42 to 150 atoms): 83 to 1,347 s each on 16 vCPUs (AMD EPYC).", "r²SCAN+rVV10 single point of a slab in our DFT code, 3 runs (42 to 150 atoms): 40 to 346 s each on 16 vCPUs (AMD EPYC)."]}